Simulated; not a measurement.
{"material": "P6₃/mmc MnSb(10-11) on P6₃/mmc MoTe₂(0001)", "family": "metals on semiconductors and insulators", "design": {"substrate": "MoTe2", "film": "MnSb", "fit": 1}, "method": "One abrupt interface between two stoichiometric slabs in vacuum, at 0 K, with the film strained to the substrate. Indices are on the axes of each space group's standard setting. Each crystal was relaxed beforehand in r²SCAN+rVV10 in VASP. The learned potential PET-MAD ranked its faces and endings, and with D3 chose the arrangement, and but for magnetic metals and some other magnets set the film's thinning and inner displacements and each slab's far face, which DFT holds as they are. r²SCAN+rVV10 in our DFT code (PAW, 480 eV, dipole correction) relaxed up to 6 Å on each side of the interface, and the same atoms of each slab alone, for up to three pairs of endings. The values are those of the pair with the highest work of separation less the cost of its two cuts, which is the potential's less what the bare slabs gain in DFT. Band edges are those of the unstrained bulk crystals in HSE06, plus any spin–orbit shift from r²SCAN in VASP, lined up by the atoms' potentials in each slab's middle, and followed to the interface along any field there.", "check_against_measurements": {"summary": "The barriers were compared with published measurements on 249 pairs, whatever face was measured and with a pair's two barriers related by its measured gap, and were 0.45 eV off for electrons and 0.53 for holes (root mean square), with the largest misses on wide gaps. Their differences between two substrates under one metal beat predicting none, though for electrons only narrowly without the gaps of over 5 eV, but those between two metals on one substrate didn't: they were 0.44 eV off against 0.38, though 70% of those measured at 0.2 eV or more had the right sign. The works were compared with those of 62 pairs, mostly from liquid drops on ceramics or glass and then raised by 28% (the median by which the solid metals' calculated surface energies exceed their liquids' measured surface tensions), and were 0.76 J/m² too high on average, most of all on nitrides, SiC and diamond, and their differences were worse than predicting none (1.04 against 0.54 J/m²). The dipole is unchecked. Where two metals' barriers were calculated to differ by 0.65 eV or more, the measured difference was typically a third of that, so a ranking of metals is the calculation's, and may not hold in real contacts. The 25 electron barriers that were calculated at 0.6 eV or less, with 1.5 eV or more for holes, were 0.5 eV too low on average. About a fifth of the library was added after this comparison: most of its magnets, ordered alloys and semimetals, every crystal of over 24 atoms, and those with Pr, Nd or a noble gas. Eleven electron barriers with those metals, seven of them Cr's, were then 0.77 eV off, or 0.43 without Cr on BN, which was 2.2 eV too low. Three more were stopped unfinished.", "properties": {"electron barrier": {"bar": "missed, with an error in a change of substrate of 0.63 eV, against a bar of 0.40 and 1.31 for predicting no change", "least_change_taken_as_resolved": "0.65 eV"}, "hole barrier": {"bar": "missed, with an error in a change of substrate of 0.80 eV, against a bar of 0.40 and 1.71 for predicting no change", "least_change_taken_as_resolved": "0.8 eV"}}, "failed": {"a barrier's change between two metals on one substrate": "an error of 0.44 eV, against a bar of 0.40 and 0.38 for predicting no change", "work of separation": "an error in a change of 1.04 J/m², against a bar of 0.45 and 0.54 for predicting no change"}}, "known_limit": "Against measurements of liquid metals on crystals with a gap, this method's works of separation did worse than predicting no change. They are those of ideal, clean faces, and can be many times the measured ones, above all on diamond, SiC and nitrides.", "warnings": ["r²SCAN often makes a magnetic metal's moments too large, as it may MnSb's.", "Nothing tests whether the two crystals would react, or whether this interface could be grown. Other faces, endings or oxygen contents can give very different values."], "substrate": {"formula": "MoTe2", "space_group": "P6_3/mmc", "lattice_lengths_A": [3.546, 3.546, 14.239], "face": "(0001)", "cells_in_the_ending": 1, "outer_planes_before_relaxing": "Te, Mo at 1.8 Å", "hse06_gap_eV": 1.21, "r2scan_rvv10_gap_without_spin_orbit_coupling_eV": 0.9, "spin_orbit_coupling_included": true, "bare_ionisation_energy_eV": 5.13, "bare_electron_affinity_eV": 3.92}, "film": {"formula": "MnSb", "space_group": "P6_3/mmc", "lattice_lengths_A": [4.125, 4.125, 5.763], "face": "(10-11)", "cells_in_the_ending": 1, "outer_planes_before_relaxing": "Mn, MnSb at 1.4 Å, Sb at 1.8 Å", "note": "The lattice lengths are the unstrained crystal's, and the bare levels the strained film's.", "bare_work_function_eV": 3.59}, "fit": "3 cells of MnSb(10-11) on 8 of MoTe₂(0001), with [11-2-3] along [11-20], in 87.1 Å² and 144 atoms; the film is strained by +3.8% and +0.1% in the plane and −2.1% along its normal", "values": {"electron_barrier_eV": 0.23, "hole_barrier_eV": 0.98, "work_of_separation_J_per_m2": 0.64, "shortest_distance_across_A": 2.74, "interface_dipole_eV": -0.56}, "standard_errors": {}, "definitions": {"electron_barrier_eV": "The substrate's conduction edge less the Fermi level.", "hole_barrier_eV": "The Fermi level less the substrate's valence edge.", "work_of_separation_J_per_m2": "The energy to part the interface into two relaxed slabs, with the film still strained.", "shortest_distance_across_A": "The shortest distance between an atom of the substrate and one of the film.", "interface_dipole_eV": "How far joining raises the film's levels against the substrate's, from where a common vacuum level puts them."}, "search": ["the learned potential PET-MAD, with D3's dispersion, relaxed 32 placings of 2 pairs of endings, and has a work of separation of 1.64 J/m² for this one", "MoTe₂ ends, before relaxing and in one cell of its face, in Te, Mo at 1.8 Å", "MnSb ends, before relaxing and in one cell of its face, in Mn, MnSb at 1.4 Å, Sb at 1.8 Å", "the potential has no spin, and was given V in place of Mn", "in the search, magnetic MnSb kept its bulk's structure throughout"], "other_endings": ["in the same DFT with MnSb ending in MnSb, Sb at 0.5 Å, Mn at 1.8 Å, which ranks 0.34 J/m² behind: electron barrier 0.51 eV, hole barrier 0.70 eV, dipole +0.30 eV and work of separation 0.39 J/m² (its joined cell's furthest atom, of Sb, moved 0.36 Å)"], "bonding": "shortest distance across 2.74 Å (Mn–Te, the film's atom first); contacts within 1.17 times their covalent radii and 0.7 Å of both atoms' shortest: Mn–Te 4.6 per nm² at 2.74–3.19 Å", "magnetism": ["bulk MnSb is ferromagnetic, with 3.8 µB on Mn and 3.7 µB for each formula unit, which came lowest from 6 collinear starts in VASP's r²SCAN before it was relaxed, by 80 meV for each magnetic atom; longer and non-collinear orders weren't tried, and the real crystal's may differ", "in our DFT code's spheres, which differ from VASP's, its magnetic atoms nearest the interface have 4.1 to 4.2 µB on Mn, against 4.2 µB on Mn at the bare face; inside the slab they have 3.8 µB on Mn", "with spins started as in the bulk, the joined cell has 91.7 µB, and its parts 91.8"], "moments_of_the_structures_atoms_bohr_magnetons": [0.0, -0.0, -0.0, 0.0, -0.0, -0.0, -0.0, 0.0, -0.0, -0.0, 0.08, 0.0, 0.0, -0.0, -0.0, 0.0, -0.0, 0.0, -0.0, -0.0, -0.0, -0.0, 0.02, -0.01, 0.0, -0.0, -0.0, 0.0, -0.0, -0.0, -0.0, 0.0, -0.0, -0.0, 0.09, 0.0, 0.0, -0.0, 0.0, 0.0, -0.0, -0.0, -0.0, 0.0, 0.0, -0.0, 0.13, -0.0, 0.0, -0.0, -0.0, 0.0, -0.0, -0.0, -0.0, 0.0, -0.0, -0.0, 0.13, 0.0, 0.0, -0.0, -0.0, 0.0, -0.0, -0.0, -0.0, -0.0, -0.0, -0.0, 0.04, -0.0, 0.0, -0.0, 0.0, 0.0, -0.0, 0.0, 0.0, -0.0, 0.0, 0.0, 0.06, 0.01, 0.0, -0.0, -0.0, 0.0, -0.0, -0.0, -0.0, 0.0, -0.0, -0.0, 0.06, 0.01, -0.26, 4.04, -0.23, 3.85, -0.19, 3.82, -0.18, 3.84, -0.17, 3.95, -0.16, 3.92, -0.12, 3.99, -0.15, 4.15, -0.26, 4.04, -0.22, 3.85, -0.19, 3.82, -0.18, 3.84, -0.17, 3.93, -0.16, 3.91, -0.12, 3.99, -0.15, 4.2, -0.26, 4.04, -0.22, 3.85, -0.19, 3.82, -0.18, 3.85, -0.17, 3.94, -0.17, 3.95, -0.12, 4.0, -0.15, 4.06], "structure": {"cell_A": [[-7.092, 0.0, 0.0], [3.546, -12.283, 0.0], [0.0, 0.0, 50.4]], "symbols": "Te Mo Te Te Mo Te Te Mo Te Te Mo Te Te Mo Te Te Mo Te Te Mo Te Te Mo Te Te Mo Te Te Mo Te Te Mo Te Te Mo Te Te Mo Te Te Mo Te Te Mo Te Te Mo Te Te Mo Te Te Mo Te Te Mo Te Te Mo Te Te Mo Te Te Mo Te Te Mo Te Te Mo Te Te Mo Te Te Mo Te Te Mo Te Te Mo Te Te Mo Te Te Mo Te Te Mo Te Te Mo Te Sb Mn Sb Mn Sb Mn Sb Mn Sb Mn Sb Mn Sb Mn Sb Mn Sb Mn Sb Mn Sb Mn Sb Mn Sb Mn Sb Mn Sb Mn Sb Mn Sb Mn Sb Mn Sb Mn Sb Mn Sb Mn Sb Mn Sb Mn Sb Mn", "substrate_atoms": 96, "positions_from_the_learned_potential_A": [[-0.0, -8.19, 6.59], [-1.78, -7.16, 8.38], [-0.01, -8.19, 10.17], [-1.77, -7.17, 13.65], [-0.0, -8.19, 15.45], [-1.77, -7.17, 17.24], [-0.0, -8.19, 20.77], [-1.77, -7.17, 22.57], [-0.0, -8.19, 24.36], [-1.75, -7.37, 27.99], [0.22, -8.4, 29.81], [-1.73, -7.09, 31.23], [-1.78, -5.12, 6.59], [-3.55, -4.09, 8.38], [-1.78, -5.12, 10.17], [-3.55, -4.09, 13.65], [-1.77, -5.12, 15.45], [-3.55, -4.09, 17.24], [-1.77, -5.12, 20.77], [-3.55, -4.09, 22.57], [-1.77, -5.12, 24.36], [-3.71, -4.16, 27.75], [-1.82, -5.09, 29.42], [-3.7, -4.16, 31.11], [-3.55, -2.05, 6.59], [-5.33, -1.02, 8.38], [-3.55, -2.05, 10.17], [-5.32, -1.02, 13.65], [-3.55, -2.05, 15.45], [-5.32, -1.02, 17.24], [-3.55, -2.05, 20.77], [-5.32, -1.02, 22.57], [-3.55, -2.05, 24.36], [-5.24, -0.95, 27.76], [-3.48, -2.0, 29.48], [-5.23, -1.21, 31.35], [-3.55, -8.19, 6.59], [1.77, -7.16, 8.38], [-3.55, -8.19, 10.17], [1.77, -7.17, 13.65], [-3.55, -8.19, 15.45], [1.77, -7.17, 17.24], [-3.55, -8.19, 20.77], [1.77, -7.17, 22.57], [-3.55, -8.19, 24.36], [1.7, -7.3, 27.79], [-3.78, -8.03, 29.78], [1.53, -7.04, 31.81], [-5.32, -5.12, 6.59], [-0.01, -4.09, 8.38], [-5.32, -5.12, 10.17], [-0.0, -4.09, 13.65], [-5.32, -5.12, 15.45], [-0.0, -4.09, 17.24], [-5.32, -5.12, 20.77], [-0.0, -4.09, 22.57], [-5.32, -5.12, 24.36], [-0.04, -4.12, 27.67], [1.52, -5.32, 29.56], [-0.17, -4.09, 31.24], [-0.0, -2.05, 6.59], [-1.78, -1.02, 8.38], [-0.01, -2.05, 10.17], [-1.77, -1.02, 13.65], [-0.0, -2.05, 15.45], [-1.77, -1.02, 17.24], [-0.0, -2.05, 20.77], [-1.77, -1.02, 22.57], [-0.0, -2.05, 24.36], [-1.67, -0.92, 27.79], [0.08, -2.07, 29.49], [-1.66, -1.26, 31.46], [1.77, -11.26, 6.59], [-0.01, -10.24, 8.38], [1.77, -11.26, 10.17], [-0.0, -10.24, 13.65], [1.77, -11.26, 15.45], [-0.0, -10.24, 17.24], [1.77, -11.26, 20.77], [-0.0, -10.24, 22.57], [1.77, -11.26, 24.36], [0.15, -10.3, 27.91], [1.76, -11.31, 29.79], [0.14, -10.4, 31.83], [-1.78, -11.26, 6.59], [-3.55, -10.24, 8.38], [-1.78, -11.26, 10.17], [-3.55, -10.24, 13.65], [-1.77, -11.26, 15.45], [-3.55, -10.24, 17.24], [-1.77, -11.26, 20.77], [-3.55, -10.24, 22.57], [-1.77, -11.26, 24.36], [-3.45, -10.22, 28.12], [-1.47, -11.36, 29.75], [-3.34, -10.2, 31.4], [1.38, -9.05, 43.81], [-0.98, -10.54, 43.56], [-2.17, -7.93, 43.31], [1.36, -11.28, 42.07], [-1.01, -10.53, 40.84], [-2.2, -7.92, 40.59], [2.53, -9.41, 40.34], [0.15, -8.66, 39.1], [-2.23, -7.91, 37.86], [2.5, -9.4, 37.62], [0.13, -10.89, 37.37], [-2.24, -10.14, 36.13], [2.47, -9.39, 34.89], [0.1, -10.88, 34.64], [-1.08, -8.28, 34.4], [2.45, -11.62, 33.16], [-4.53, -4.96, 43.81], [0.2, -6.44, 43.56], [-0.99, -3.84, 43.31], [-4.55, -7.18, 42.07], [0.17, -6.44, 40.84], [-1.02, -3.83, 40.59], [-3.38, -5.32, 40.34], [-5.76, -4.57, 39.1], [-1.04, -3.82, 37.86], [-3.41, -5.31, 37.62], [1.31, -6.8, 37.37], [-1.06, -6.05, 36.13], [-3.44, -5.3, 34.89], [1.29, -6.79, 34.64], [0.1, -4.18, 34.4], [-3.46, -7.53, 33.16], [-3.35, -0.86, 43.81], [-5.71, -2.35, 43.56], [-3.35, -12.03, 43.31], [-3.36, -3.09, 42.07], [-5.74, -2.34, 40.84], [-3.38, -12.02, 40.59], [-2.2, -1.22, 40.34], [-4.58, -0.47, 39.1], [-3.41, -12.01, 37.86], [-2.23, -1.21, 37.62], [-4.6, -2.7, 37.37], [0.12, -1.95, 36.13], [-2.26, -1.2, 34.89], [-4.62, -2.69, 34.64], [-5.81, -0.09, 34.4], [-2.28, -3.43, 33.16]], "relaxed_positions_A": [[-0.0, -8.19, 6.59], [-1.78, -7.16, 8.38], [-0.01, -8.19, 10.17], [-1.77, -7.17, 13.65], [0.0, -8.19, 15.45], [-1.77, -7.17, 17.24], [0.0, -8.19, 20.77], [-1.77, -7.17, 22.57], [0.0, -8.19, 24.36], [-1.77, -7.16, 27.85], [-0.05, -8.21, 29.67], [-1.78, -7.13, 31.48], [-1.78, -5.12, 6.59], [-3.55, -4.09, 8.38], [-1.78, -5.12, 10.17], [-3.55, -4.09, 13.65], [-1.77, -5.12, 15.45], [-3.55, -4.09, 17.24], [-1.77, -5.12, 20.77], [-3.55, -4.09, 22.57], [-1.77, -5.12, 24.36], [-3.54, -4.1, 27.85], [-1.73, -5.11, 29.64], [-3.53, -4.07, 31.37], [-3.55, -2.05, 6.59], [-5.33, -1.02, 8.38], [-3.55, -2.05, 10.17], [-5.32, -1.02, 13.65], [-3.55, -2.05, 15.45], [-5.32, -1.02, 17.24], [-3.55, -2.05, 20.77], [-5.32, -1.02, 22.57], [-3.55, -2.05, 24.36], [-5.32, -0.99, 27.82], [-3.57, -2.02, 29.61], [-5.3, -1.02, 31.45], [-3.55, -8.19, 6.59], [1.77, -7.16, 8.38], [-3.55, -8.19, 10.17], [1.77, -7.17, 13.65], [-3.55, -8.19, 15.45], [1.77, -7.17, 17.24], [-3.55, -8.19, 20.77], [1.77, -7.17, 22.57], [-3.55, -8.19, 24.36], [1.75, -7.18, 27.89], [-3.52, -8.18, 29.66], [1.75, -7.17, 31.42], [-5.32, -5.12, 6.59], [-0.01, -4.09, 8.38], [-5.32, -5.12, 10.17], [0.0, -4.09, 13.65], [-5.32, -5.12, 15.45], [0.0, -4.09, 17.24], [-5.32, -5.12, 20.77], [0.0, -4.09, 22.57], [-5.32, -5.12, 24.36], [0.01, -4.08, 27.83], [1.75, -5.1, 29.64], [0.02, -4.06, 31.44], [-0.0, -2.05, 6.59], [-1.78, -1.02, 8.38], [-0.01, -2.05, 10.17], [-1.77, -1.02, 13.65], [0.0, -2.05, 15.45], [-1.77, -1.02, 17.24], [0.0, -2.05, 20.77], [-1.77, -1.02, 22.57], [0.0, -2.05, 24.36], [-1.76, -0.99, 27.85], [0.04, -2.04, 29.63], [-1.77, -1.01, 31.37], [1.77, -11.26, 6.59], [-0.01, -10.24, 8.38], [1.77, -11.26, 10.17], [0.0, -10.24, 13.65], [1.77, -11.26, 15.45], [0.0, -10.24, 17.24], [1.77, -11.26, 20.77], [0.0, -10.24, 22.57], [1.77, -11.26, 24.36], [-0.02, -10.22, 27.85], [1.76, -11.21, 29.63], [-0.02, -10.25, 31.48], [-1.78, -11.26, 6.59], [-3.55, -10.24, 8.38], [-1.78, -11.26, 10.17], [-3.55, -10.24, 13.65], [-1.77, -11.26, 15.45], [-3.55, -10.24, 17.24], [-1.77, -11.26, 20.77], [-3.55, -10.24, 22.57], [-1.77, -11.26, 24.36], [-3.54, -10.21, 27.86], [-1.77, -11.26, 29.66], [-3.56, -10.23, 31.47], [0.31, -9.63, 44.47], [-2.06, -11.12, 44.23], [-3.25, -8.51, 43.98], [0.29, -11.86, 42.74], [-2.09, -11.11, 41.5], [-3.27, -8.5, 41.25], [1.45, -9.99, 41.01], [-0.93, -9.24, 39.77], [-3.29, -8.48, 38.48], [1.45, -9.98, 38.19], [-0.92, -11.48, 38.11], [-3.24, -10.72, 36.74], [1.48, -9.92, 35.38], [-0.87, -11.44, 35.36], [-1.93, -8.91, 35.01], [1.67, -12.17, 33.9], [-5.6, -5.54, 44.47], [-0.88, -7.02, 44.23], [-2.06, -4.42, 43.98], [-5.62, -7.76, 42.74], [-0.91, -7.02, 41.5], [-2.09, -4.41, 41.25], [-4.46, -5.9, 41.01], [-6.84, -5.15, 39.77], [-2.1, -4.38, 38.47], [-4.46, -5.88, 38.2], [0.26, -7.39, 38.12], [-2.07, -6.64, 36.76], [-4.46, -5.91, 35.41], [0.31, -7.38, 35.36], [-0.76, -4.86, 35.0], [-4.2, -8.15, 33.8], [-4.42, -1.44, 44.47], [-6.79, -2.93, 44.23], [-4.43, -12.61, 43.98], [-4.44, -3.67, 42.74], [-6.82, -2.92, 41.5], [-4.46, -12.6, 41.25], [-3.28, -1.8, 41.01], [-5.65, -1.05, 39.77], [-4.46, -12.57, 38.47], [-3.28, -1.79, 38.19], [-5.64, -3.29, 38.11], [-0.88, -2.53, 36.72], [-3.28, -1.71, 35.4], [-5.61, -3.28, 35.34], [-6.66, -0.71, 34.98], [-3.11, -4.04, 34.08]], "largest_force_eV_per_A": 0.076}, "run_times": ["structure search with the learned potential PET-MAD and D3 (144 atoms): 169 s on 16 vCPUs (AMD EPYC).", "r²SCAN+rVV10 potentials and edges of a bulk crystal in our DFT code (6 atoms): 4 s on 16 vCPUs (AMD EPYC).", "HSE06 band edges of a bulk crystal in our DFT code (6 atoms): 31 s on 16 vCPUs (Intel Xeon).", "r²SCAN+rVV10 relaxation of a slab in our DFT code, 4 runs (144 atoms): 1,903 to 3,841 s each on 60 vCPUs (AMD EPYC).", "r²SCAN+rVV10 single point of a slab in our DFT code, 2 runs (144 atoms): 866 to 868 s each on 60 vCPUs (AMD EPYC).", "r²SCAN+rVV10 relaxation of a slab in our DFT code, 3 runs (48 to 96 atoms): 228 to 421 s each on 16 vCPUs (AMD EPYC, Intel Xeon).", "r²SCAN+rVV10 single point of a slab in our DFT code, 3 runs (48 to 96 atoms): 88 to 506 s each on 16 vCPUs (AMD EPYC, Intel Xeon)."]}